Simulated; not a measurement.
{"material": "Fm-3m PbS(111) on Pmn2₁ Cu₂MgSiS₄(010)", "family": "junctions of semiconductors and insulators", "design": {"substrate": "Cu2MgSiS4", "film": "PbS", "fit": 1}, "method": "One abrupt interface between two stoichiometric slabs in vacuum, at 0 K, with the film strained to the substrate. Indices are on the axes of each space group's standard setting. Each crystal was relaxed beforehand in r²SCAN+rVV10 in VASP. The learned potential PET-MAD ranked its faces and endings, and with D3 chose the arrangement, and but for magnetic metals and some other magnets set the film's thinning and inner displacements and each slab's far face, which DFT holds as they are. r²SCAN+rVV10 in our DFT code (PAW, 480 eV, dipole correction) relaxed up to 6 Å on each side of the interface, and the same atoms of each slab alone, for up to three pairs of endings. The values are those of the pair with the highest work of separation less the cost of its two cuts, which is the potential's less what the bare slabs gain in DFT. Band edges are those of the unstrained bulk crystals in HSE06, plus any spin–orbit shift, lined up by the atoms' potentials in each slab's middle, and followed to the interface along any field there. The spin–orbit shifts of PbS are HSE06's own, on that build. They're how far the whole zone's edges move, against the mean potential, when the coupling is turned on. The spin–orbit shifts of Cu₂MgSiS₄ are from r²SCAN in VASP.", "check_against_measurements": {"summary": "The valence offsets were compared with published measurements on 103 pairs, whatever face was measured, and the conduction offsets on 40, many of them derived from measured gaps. They were 0.91 and 0.93 eV off (root mean square). Half of the valence offsets were within 0.38 eV, but 19 missed by over 1 eV, and the worst by 3.9 eV. Sorted afterwards, those with a face that is said to be made neutral by a partly filled plane, or with a warning of a field, did no better than predicting no change, and those with a gap of over 6 eV were about 1.2 eV off. The work and the dipole are unchecked. About a fifth of the library was added after this comparison: most of its magnets, ordered alloys and semimetals, every crystal of over 24 atoms, and those with Pr, Nd or a noble gas.", "properties": {"valence offset": {"bar": "missed, with a mean error in a change of 0.92 eV, against a bar of 0.35 and 1.76 for predicting no change", "least_change_taken_as_resolved": "0.95 eV"}, "conduction offset": {"bar": "missed, with a mean error in a change of 0.70 eV, against a bar of 0.35 and 1.42 for predicting no change", "least_change_taken_as_resolved": "0.95 eV"}}}, "known_limit": "Our DFT code often warns that a k-mesh, which is shifted off Γ, lacks the crystal's symmetry. For 107 bulk crystals with that warning, the HSE06 gaps were within 0.1 eV of VASP's. Its effect on the slabs is untested.", "warnings": ["Nothing tests how far the two crystals would react in time, or whether this interface could be grown. Other faces, endings or oxygen contents can give very different values."], "caution": "Some of these results are doubtful; see the notes after them.", "substrate": {"formula": "Cu2MgSiS4", "space_group": "Pmn2_1", "lattice_lengths_A": [7.507, 6.385, 6.154], "face": "(010)", "cells_in_the_ending": 1, "outer_planes_before_relaxing": "Cu₂S₂, MgSiS at 1.0 Å, S at 1.3 Å", "on_the_relaxed_bare_face": "each element's outermost atom lies at a depth of 0.0 Å for S, 0.7 Å for Cu, 1.0 Å for Si and 1.2 Å for Mg", "hse06_gap_eV": 3.11, "r2scan_rvv10_gap_without_spin_orbit_coupling_eV": 2.24, "spin_orbit_coupling_included": true, "bare_ionisation_energy_eV": 6.01, "bare_electron_affinity_eV": 2.91}, "film": {"formula": "PbS", "space_group": "Fm-3m", "lattice_lengths_A": [5.944, 5.944, 5.944], "face": "(111)", "cells_in_the_ending": 2, "outer_planes_before_relaxing": "Pb, S₂ at 1.7 Å", "on_the_relaxed_bare_face": "each element's outermost atom lies at a depth of 0.0 Å for Pb and 1.3 Å for S", "note": "The lattice lengths are the unstrained crystal's, and the bare levels the strained film's.", "hse06_gap_eV": 0.3, "r2scan_rvv10_gap_without_spin_orbit_coupling_eV": 0.59, "spin_orbit_coupling_included": true, "bare_ionisation_energy_eV": 4.06, "bare_electron_affinity_eV": 3.76}, "fit": "6 cells of PbS(111) on 2 of Cu₂MgSiS₄(010), with [1-21] along [100], in 92.4 Å² and 180 atoms; the film is strained by +3.1% and −2.4% in the plane and −0.3% along its normal", "values": {"valence_offset_eV": 1.76, "conduction_offset_eV": -1.04, "work_of_separation_J_per_m2": 0.23, "shortest_distance_across_A": 3.24, "interface_dipole_eV": -0.19, "alignment": "straddling (type I), with the lower conduction edge in PbS and the higher valence edge in PbS"}, "standard_errors": {}, "definitions": {"valence_offset_eV": "The film's valence edge less the substrate's.", "conduction_offset_eV": "The film's conduction edge less the substrate's.", "work_of_separation_J_per_m2": "The energy to part the interface into two relaxed slabs, with the film still strained.", "shortest_distance_across_A": "The shortest distance between an atom of the substrate and one of the film.", "interface_dipole_eV": "How far joining raises the film's levels against the substrate's, from where a common vacuum level puts them."}, "search": ["the learned potential PET-MAD, with D3's dispersion, relaxed 32 placings, and has a work of separation of 0.30 J/m² for this one", "Cu₂MgSiS₄ ends, before relaxing and in one cell of its face, in Cu₂S₂, MgSiS at 1.0 Å, S at 1.3 Å", "PbS(111) is made neutral by a partly filled outer plane, and ends, before relaxing and in 2 cells of its face, in Pb, S₂ at 1.7 Å"], "other_endings": [], "bonding": "shortest distance across 3.24 Å (Pb–S, the film's atom first); contacts within 1.17 times their covalent radii and 0.7 Å of both atoms' shortest: none", "structure": {"cell_A": [[0.0, 7.507, 0.0], [-12.308, 0.0, 0.0], [0.0, 0.0, 57.6]], "symbols": "S S Cu Cu S Si Mg S S Mg Si S Cu Cu S S S S Cu Cu S Si Mg S S Mg Si S Cu Cu S S S S Cu Cu S Si Mg S S Mg Si S Cu Cu S S S S Cu Cu S Si Mg S S Mg Si S Cu Cu S S S S Cu Cu S Si Mg S S Mg Si S Cu Cu S S S S Cu Cu S Si Mg S S Mg Si S Cu Cu S S Pb S S Pb Pb S S Pb Pb S S Pb Pb S S Pb Pb S S Pb Pb S S Pb Pb S S Pb Pb S S Pb Pb S S Pb Pb S S Pb Pb S S Pb Pb S S Pb Pb S S Pb Pb S S Pb Pb S S Pb Pb S S Pb Pb S S Pb Pb S S Pb Pb S S Pb Pb S S Pb Pb S S Pb", "substrate_atoms": 96, "positions_from_the_learned_potential_A": [[-5.41, 1.72, 7.27], [-5.41, 5.78, 7.27], [-3.33, 1.86, 7.98], [-3.33, 5.64, 7.99], [-2.11, 7.5, 8.17], [-6.1, 7.51, 8.3], [-6.02, 3.75, 8.5], [-2.36, 3.75, 8.65], [-5.48, 0.0, 10.38], [-3.01, 0.0, 10.48], [-3.03, 3.75, 10.69], [-5.17, 3.75, 10.79], [-12.3, 1.83, 11.56], [-12.3, 5.68, 11.55], [-2.26, 2.02, 11.68], [-2.26, 5.49, 11.68], [-5.35, 1.72, 13.73], [-5.35, 5.79, 13.73], [-3.08, 1.9, 13.83], [-3.08, 5.61, 13.83], [-2.09, 0.0, 14.64], [-6.11, 0.0, 14.75], [-6.09, 3.75, 14.89], [-2.39, 3.75, 14.99], [-5.47, 0.0, 16.79], [-3.02, 0.0, 16.89], [-3.03, 3.75, 17.03], [-5.17, 3.75, 17.14], [-0.01, 1.86, 17.95], [-0.01, 5.65, 17.95], [-2.28, 2.03, 18.05], [-2.28, 5.47, 18.05], [-5.35, 1.74, 20.11], [-5.35, 5.77, 20.11], [-3.09, 1.9, 20.21], [-3.08, 5.58, 20.21], [-2.08, 7.5, 20.96], [-6.11, 7.51, 21.08], [-6.11, 3.75, 21.32], [-2.42, 3.73, 21.38], [-5.44, 0.01, 23.13], [-2.96, 0.03, 23.2], [-3.05, 3.75, 23.44], [-5.21, 3.76, 23.64], [-0.24, 1.88, 23.86], [-0.19, 5.63, 23.84], [-2.35, 2.04, 24.5], [-2.32, 5.49, 24.42], [-11.57, 1.72, 7.27], [-11.57, 5.78, 7.27], [-9.49, 1.86, 7.98], [-9.49, 5.64, 7.99], [-8.26, 7.5, 8.17], [-12.26, 7.51, 8.3], [-12.17, 3.75, 8.5], [-8.51, 3.75, 8.65], [-11.63, 0.0, 10.38], [-9.17, 0.0, 10.48], [-9.19, 3.75, 10.69], [-11.32, 3.75, 10.79], [-6.14, 1.83, 11.56], [-6.15, 5.68, 11.55], [-8.42, 2.02, 11.68], [-8.42, 5.49, 11.68], [-11.51, 1.72, 13.73], [-11.51, 5.79, 13.73], [-9.24, 1.9, 13.83], [-9.24, 5.61, 13.83], [-8.24, 0.0, 14.64], [-12.26, 0.0, 14.75], [-12.25, 3.75, 14.89], [-8.55, 3.75, 14.99], [-11.62, 0.0, 16.79], [-9.17, 0.0, 16.89], [-9.18, 3.75, 17.03], [-11.32, 3.75, 17.14], [-6.16, 1.86, 17.95], [-6.16, 5.65, 17.95], [-8.43, 2.03, 18.05], [-8.43, 5.47, 18.05], [-11.5, 1.74, 20.11], [-11.5, 5.77, 20.11], [-9.23, 1.92, 20.22], [-9.23, 5.58, 20.22], [-8.24, 7.5, 20.98], [-12.26, 0.0, 21.08], [-12.26, 3.75, 21.32], [-8.57, 3.75, 21.42], [-11.58, 0.01, 23.13], [-9.1, 0.03, 23.23], [-9.2, 3.75, 23.48], [-11.35, 3.74, 23.65], [-6.4, 1.88, 23.87], [-6.39, 5.64, 23.88], [-8.5, 2.03, 24.53], [-8.51, 5.5, 24.5], [-6.64, 3.01, 50.33], [-4.59, 1.77, 49.01], [-6.65, 5.13, 48.79], [-4.6, 4.03, 47.16], [-6.64, 0.22, 47.19], [-6.65, 2.58, 45.41], [-4.59, 6.56, 45.51], [-6.64, 5.12, 43.74], [-4.59, 1.37, 43.74], [-4.59, 3.87, 42.03], [-6.64, 0.12, 42.03], [-4.59, 6.37, 40.32], [-6.64, 2.62, 40.32], [-6.64, 5.12, 38.6], [-4.59, 1.37, 38.6], [-6.64, 0.12, 36.89], [-4.59, 3.87, 36.89], [-4.59, 6.37, 35.18], [-6.64, 2.62, 35.18], [-4.59, 1.37, 33.47], [-6.64, 5.12, 33.47], [-6.66, 0.15, 31.83], [-4.6, 3.69, 31.72], [-6.64, 2.54, 30.01], [-4.6, 6.23, 30.08], [-4.63, 1.06, 28.32], [-6.62, 5.11, 28.43], [-6.61, 7.28, 26.9], [-10.74, 3.01, 50.33], [-8.69, 1.77, 49.01], [-10.75, 5.13, 48.79], [-8.7, 4.03, 47.16], [-10.74, 0.22, 47.19], [-10.75, 2.58, 45.41], [-8.69, 6.56, 45.51], [-10.75, 5.12, 43.74], [-8.7, 1.37, 43.74], [-8.7, 3.87, 42.03], [-10.75, 0.12, 42.03], [-8.7, 6.37, 40.32], [-10.75, 2.62, 40.32], [-10.75, 5.12, 38.6], [-8.7, 1.37, 38.6], [-10.75, 0.12, 36.89], [-8.7, 3.87, 36.89], [-8.7, 6.37, 35.18], [-10.75, 2.62, 35.18], [-8.7, 1.37, 33.47], [-10.75, 5.12, 33.47], [-10.73, 0.16, 31.82], [-8.7, 3.72, 31.76], [-10.74, 2.54, 30.01], [-8.69, 6.21, 30.02], [-8.7, 0.96, 28.22], [-10.76, 5.11, 28.41], [-10.75, 7.24, 26.86], [-2.54, 3.01, 50.33], [-0.49, 1.77, 49.01], [-2.54, 5.13, 48.79], [-0.49, 4.03, 47.16], [-2.54, 0.22, 47.19], [-2.54, 2.58, 45.41], [-0.49, 6.56, 45.51], [-2.54, 5.12, 43.74], [-0.49, 1.37, 43.74], [-0.49, 3.87, 42.03], [-2.54, 0.12, 42.03], [-0.49, 6.37, 40.32], [-2.54, 2.62, 40.32], [-2.54, 5.12, 38.6], [-0.49, 1.37, 38.6], [-2.54, 0.12, 36.89], [-0.49, 3.87, 36.89], [-0.49, 6.37, 35.18], [-2.54, 2.62, 35.18], [-0.49, 1.37, 33.47], [-2.54, 5.12, 33.47], [-2.54, 0.13, 31.85], [-0.47, 3.7, 31.73], [-2.54, 2.58, 30.0], [-0.46, 6.23, 30.06], [-0.43, 1.04, 28.29], [-2.54, 5.11, 28.51], [-2.54, 7.33, 27.02]], "relaxed_positions_A": [[-5.41, 1.72, 7.27], [-5.41, 5.78, 7.27], [-3.33, 1.86, 7.98], [-3.33, 5.64, 7.99], [-2.11, 7.5, 8.17], [-6.1, 7.51, 8.3], [-6.02, 3.75, 8.5], [-2.36, 3.75, 8.65], [-5.48, 0.0, 10.38], [-3.01, 0.0, 10.48], [-3.03, 3.75, 10.69], [-5.17, 3.75, 10.79], [-12.3, 1.83, 11.56], [-12.3, 5.68, 11.55], [-2.26, 2.02, 11.68], [-2.26, 5.49, 11.68], [-5.35, 1.72, 13.73], [-5.35, 5.79, 13.73], [-3.08, 1.9, 13.83], [-3.08, 5.61, 13.83], [-2.09, 0.0, 14.64], [-6.11, 0.0, 14.75], [-6.09, 3.75, 14.89], [-2.39, 3.75, 14.99], [-5.47, 0.0, 16.79], [-3.02, 0.0, 16.89], [-3.03, 3.75, 17.03], [-5.17, 3.75, 17.14], [-0.01, 1.86, 17.95], [-0.01, 5.65, 17.95], [-2.28, 2.03, 18.05], [-2.28, 5.47, 18.05], [-5.36, 1.73, 20.11], [-5.36, 5.77, 20.11], [-3.09, 1.89, 20.21], [-3.09, 5.59, 20.21], [-2.09, 7.5, 20.99], [-6.12, 7.51, 21.1], [-6.12, 3.76, 21.32], [-2.42, 3.74, 21.37], [-5.45, 0.01, 23.15], [-2.96, 0.02, 23.25], [-3.03, 3.74, 23.43], [-5.2, 3.76, 23.62], [-0.23, 1.89, 23.9], [-0.19, 5.62, 23.88], [-2.35, 2.03, 24.49], [-2.33, 5.48, 24.43], [-11.57, 1.72, 7.27], [-11.57, 5.78, 7.27], [-9.49, 1.86, 7.98], [-9.49, 5.64, 7.99], [-8.26, 7.5, 8.17], [-12.26, 7.51, 8.3], [-12.17, 3.75, 8.5], [-8.51, 3.75, 8.65], [-11.63, 0.0, 10.38], [-9.17, 0.0, 10.48], [-9.19, 3.75, 10.69], [-11.32, 3.75, 10.79], [-6.14, 1.83, 11.56], [-6.15, 5.68, 11.55], [-8.42, 2.02, 11.68], [-8.42, 5.49, 11.68], [-11.51, 1.72, 13.73], [-11.51, 5.79, 13.73], [-9.24, 1.9, 13.83], [-9.24, 5.61, 13.83], [-8.24, 0.0, 14.64], [-12.26, 0.0, 14.75], [-12.25, 3.75, 14.89], [-8.55, 3.75, 14.99], [-11.62, 0.0, 16.79], [-9.17, 0.0, 16.89], [-9.18, 3.75, 17.03], [-11.32, 3.75, 17.14], [-6.16, 1.86, 17.95], [-6.16, 5.65, 17.95], [-8.43, 2.03, 18.05], [-8.43, 5.47, 18.05], [-11.5, 1.74, 20.11], [-11.5, 5.77, 20.11], [-9.23, 1.91, 20.22], [-9.23, 5.6, 20.22], [-8.25, 7.51, 21.01], [-12.26, 0.0, 21.09], [-12.26, 3.75, 21.33], [-8.58, 3.76, 21.42], [-11.59, 0.01, 23.14], [-9.11, 0.01, 23.29], [-9.18, 3.75, 23.49], [-11.35, 3.75, 23.63], [-6.38, 1.9, 23.91], [-6.37, 5.63, 23.93], [-8.49, 2.03, 24.54], [-8.5, 5.49, 24.52], [-6.63, 3.01, 50.33], [-4.58, 1.77, 49.01], [-6.64, 5.13, 48.79], [-4.58, 4.03, 47.15], [-6.63, 0.22, 47.18], [-6.64, 2.59, 45.41], [-4.58, 6.56, 45.51], [-6.63, 5.12, 43.74], [-4.58, 1.37, 43.74], [-4.58, 3.87, 42.02], [-6.63, 0.12, 42.02], [-4.58, 6.38, 40.31], [-6.63, 2.62, 40.31], [-6.63, 5.12, 38.6], [-4.58, 1.37, 38.6], [-6.63, 0.12, 36.89], [-4.58, 3.87, 36.89], [-4.58, 6.38, 35.18], [-6.63, 2.62, 35.18], [-4.58, 1.37, 33.47], [-6.63, 5.12, 33.47], [-6.65, 0.17, 31.79], [-4.6, 3.7, 31.71], [-6.64, 2.51, 30.08], [-4.6, 6.2, 30.08], [-4.62, 1.09, 28.33], [-6.61, 5.11, 28.39], [-6.59, 7.29, 26.94], [-10.73, 3.01, 50.33], [-8.68, 1.77, 49.01], [-10.74, 5.13, 48.79], [-8.69, 4.03, 47.15], [-10.73, 0.22, 47.18], [-10.74, 2.59, 45.41], [-8.68, 6.56, 45.51], [-10.74, 5.12, 43.74], [-8.68, 1.37, 43.74], [-8.68, 3.87, 42.02], [-10.74, 0.12, 42.02], [-8.68, 6.38, 40.31], [-10.74, 2.62, 40.31], [-10.74, 5.12, 38.6], [-8.68, 1.37, 38.6], [-10.74, 0.12, 36.89], [-8.68, 3.87, 36.89], [-8.68, 6.38, 35.18], [-10.74, 2.62, 35.18], [-8.68, 1.37, 33.47], [-10.74, 5.12, 33.47], [-10.72, 0.17, 31.79], [-8.69, 3.73, 31.74], [-10.73, 2.5, 30.07], [-8.69, 6.18, 30.01], [-8.68, 1.0, 28.21], [-10.75, 5.1, 28.38], [-10.76, 7.27, 26.92], [-2.53, 3.01, 50.33], [-0.48, 1.77, 49.01], [-2.53, 5.13, 48.79], [-0.48, 4.03, 47.15], [-2.53, 0.22, 47.18], [-2.53, 2.59, 45.41], [-0.48, 6.56, 45.51], [-2.53, 5.12, 43.74], [-0.48, 1.37, 43.74], [-0.48, 3.87, 42.02], [-2.53, 0.12, 42.02], [-0.48, 6.38, 40.31], [-2.53, 2.62, 40.31], [-2.53, 5.12, 38.6], [-0.48, 1.37, 38.6], [-2.53, 0.12, 36.89], [-0.48, 3.87, 36.89], [-0.48, 6.38, 35.18], [-2.53, 2.62, 35.18], [-0.48, 1.37, 33.47], [-2.53, 5.12, 33.47], [-2.53, 0.15, 31.81], [-0.46, 3.71, 31.71], [-2.53, 2.55, 30.07], [-0.46, 6.2, 30.07], [-0.43, 1.08, 28.31], [-2.53, 5.11, 28.48], [-2.53, 7.34, 27.08]], "largest_force_eV_per_A": 0.028}, "notes_on_the_results": {"warnings": ["PbS's bare levels, and so the dipole, are those of its partly filled plane, and may be far from a real surface's. So may the line-up, where the crystals hardly bond.", "Spin–orbit coupling may close or invert PbS's gap, so its edges may be out by a few tenths of an eV.", "The comparison with measurements had no search of the whole zone, and took every spin–orbit shift from r²SCAN, so it doesn't test how the edges of PbS are found here."]}, "run_times": ["structure search with the learned potential PET-MAD and D3 (180 atoms): 284 s on 16 vCPUs (AMD EPYC).", "r²SCAN+rVV10 potentials and edges of a bulk crystal in our DFT code, 2 runs (2 to 16 atoms): 5 to 19 s each on 16 vCPUs (AMD EPYC, Intel Xeon).", "HSE06 band edges of a bulk crystal in our DFT code, 2 runs (2 to 16 atoms): 8 to 22 s each on 16 vCPUs (AMD EPYC, Intel Xeon).", "r²SCAN+rVV10 relaxation of a slab in our DFT code, 3 runs (84 to 180 atoms): 104 to 1,382 s each on 16 vCPUs (Intel Xeon).", "r²SCAN+rVV10 single point of a slab in our DFT code, 3 runs (84 to 180 atoms): 114 to 334 s each on 16 vCPUs (Intel Xeon).", "HSE06 band edges of Cu₂MgSiS₄, at listed points and over the zone, in our DFT code (16 atoms): 19 s on 16 vCPUs (AMD EPYC).", "HSE06 band edges of PbS, at listed points and over the zone, in our DFT code (2 atoms): 9 s on 16 vCPUs (AMD EPYC).", "HSE06 band edges of PbS over the zone, without and with spin–orbit coupling, each started from r²SCAN, in our DFT code (2 atoms): 54 s on 16 vCPUs (Intel Xeon)."]}